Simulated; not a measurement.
{"property": "binding of a point defect to a dislocation", "host": "W", "host_structure": "bcc", "dislocation": "1/2⟨111⟩ screw dislocation", "burgers_vector": "1/2⟨111⟩, 2.73 Å long", "line": "⟨111⟩", "defect": "Pd in place of W", "series": ["Substitutes for W, and its vacancy, at the 1/2⟨111⟩ screw dislocation in W, by defect", "Pd in place of W at the dislocations of W, by dislocation", "Substitutional Pd at the 1/2⟨111⟩ screw dislocation in bcc elements, by host"], "definition": "The defect's energy in the perfect crystal less that at its best place found at the core, each over the same cell without it, so that a positive value means attraction. The defect is defined by the atoms added and removed, and may take any shape.", "cell": "A periodic cell of 693 atoms, 8.2 Å long along the line, has two straight dislocations of opposite sign. Each lies 24 Å from the nearest other, and the cell was strained to cancel its mean normal stresses across the line, which leaves shear stresses of up to 0.2 GPa. One dislocation takes the defect.", "method": "Plane-wave PAW DFT in our DFT code, at 0 K, with no vibrations or spin–orbit coupling. Every run has a cutoff of 330 eV (the middle of its fade, and below the program's default for many elements), with our DFT code's larger frozen core for W, and Gaussian smearing of 0.25 eV. PBEsol relaxed the structures, at its own lattice. The values in r²SCAN and RPBE are single points on those, scaled to each one's own volume. Each supercell's energy follows our DFT code's search for lower electronic states, magnetic ones included. The reference is a perfect supercell of 216 atoms with the same length along the line. Forces are under 0.02 eV/Å, with the atoms over 11 Å across the line from the defect held, on a 1×1×2 k-mesh that is shifted by a quarter step. Half-shifted meshes of 2×2×8 and 3×3×8 in the two cells, run from the same moments with no new search, change PBEsol's binding by -0.08 eV, which is added to each method's value. They also decide between places within 0.08 eV.", "search": "At the core the learned potential PET-MAD made 22 relaxations, from unlike sites and from random leaps. DFT relaxed 4 structures: the lowest of those and some sites picked for their strain or bonding. The perfect crystal was searched likewise, with 1 in DFT.", "known_errors": "This kind of calculation narrowly missed its check against measurements. r²SCAN gave 9 of 13 bindings within a factor of 1.5 (median error 18%), while H in Al, N in Fe, O in Ta and Ag in Al were 36 to 70% too weak. Differences between like cases had 13 of 16 signs right, but a median error of 53%, where 50% was allowed. That covers only the hosts Al, Fe, Ni, Cu, Ag, Ta and W. In a test with embedded-atom potentials, this cell bound a vacancy 0% more strongly in W and 6% more strongly in Fe than a cell over twice as wide. In 5 DFT repeats, a line at least half as long again changed the binding by 0.015 eV (3%) on average. In 11 random cases, a search twice as wide and from another seed changed none by over 0.03 eV (3%). On nine bindings in Al, Cu, Mo and W, eight of them in smaller cells, r²SCAN in VASP differed by 0.012 eV (2%) on average, and by at most 0.035 eV (9%). On 27 in Al, Nb and Ta it differed by 0.029 eV (4%) on average, and most for Fe, whose moments differed too: by 0.12 eV (14%) in Ta, and by 0.23 eV in Nb, where our DFT code found no binding. In 58 tests of r²SCAN, PBEsol and RPBE on small cells, these settings gave forces within 0.5% of those at 600 eV with the default cores.", "binding_energy_eV": {"PBEsol": 1.23, "r²SCAN": 1.22, "RPBE": 1.14}, "agreement": "All find attraction. They span 0.09 eV, or 8% of their mean size.", "by_place": {"about": "PBEsol's binding at each unlike place that it relaxed, on the relaxations' mesh, plus the finer meshes' change of the best place's binding. So the other rows can be 0.1 eV off.", "columns": ["x from the core's middle (Å)", "y", "the clean site's volume (% over the crystal's)", "nearest atoms", "binding (eV)"], "rows": [[-0.1, 1.6, 3.4, "11 W at 2.67–3.14 Å", 1.23], [2.7, 1.5, 1.4, "12 W at 2.65–3.12 Å", 0.87], [-12.9, -12.0, 0.1, "14 W at 2.75–3.15 Å", 0.0, "between the dislocations"], [-14.2, -9.7, 0.1, "14 W at 2.75–3.16 Å", 0.0]]}, "structures_in_PBEsol": {"about": "Of the main states. Atoms are given in Å from the guest, with z along the line, and at the core y normal to {110}. The crystal's nearest neighbours are 2.73 Å apart. A Löwdin charge depends on its basis, and suits only a comparison of the two places.", "clean_core": {"atoms_unlike_the_crystal's_by_common_neighbour_analysis_in_2.73_ang_of_line": {"other": 3}}, "at_the_core": {"ang_from_the_core's_middle": 1.6, "clean_site's_Voronoi_volume_percent_over_the_crystal's": 3.4, "nearest_atoms": "11 W at 2.67–3.14 Å", "ang_off_its_site": 0.23, "host_atoms_that_moved_over_0.3_bonds": 0, "Lowdin_charge_e": 0.32, "moment_added_to_the_cell_muB": 0.0, "atoms": ["Pd 0.00 0.00 0.00", "W -2.61 -0.09 -0.58", "W 2.69 -0.12 0.07", "W -1.32 2.14 0.97", "W 0.04 -0.13 -2.73", "W -0.02 -0.07 2.76", "W 1.36 -2.33 0.62", "W -1.24 -2.31 -1.07", "W 1.38 2.10 -1.32", "W 1.32 2.09 1.43", "W -1.25 2.12 -1.77", "W -1.25 -2.35 1.67", "W -2.61 -0.10 2.15", "W 1.40 -2.41 -2.14", "W 2.72 -0.13 -2.64", "W 2.69 -0.11 2.83"]}, "in_the_perfect_crystal": {"nearest_atoms": "14 W at 2.75–3.12 Å", "ang_off_its_site": 0.0, "host_atoms_that_moved_over_0.3_bonds": 0, "Lowdin_charge_e": 0.34, "moment_added_to_the_cell_muB": 0.0, "atoms": ["Pd 0.00 0.00 0.00", "W 0.00 0.00 -2.75", "W 0.00 0.00 2.76", "W -1.30 -2.25 0.92", "W -2.60 0.00 -0.92", "W 2.60 0.00 0.92", "W 1.30 -2.26 -0.92", "W 1.30 2.26 -0.92", "W -1.30 2.26 0.92", "W 1.27 -2.20 1.80", "W -1.27 -2.20 -1.80", "W -1.27 2.21 -1.80", "W -2.55 0.00 1.80", "W 2.55 0.00 -1.80", "W 1.27 2.21 1.80"]}}, "run_times": ["PBEsol relaxation of the host alone in the dipole's cell, with a search for lower electronic states, in our DFT code (693 atoms): 180 s on one H200.", "a search of a defect's sites and shapes, with the learned potential PET-MAD, 2 runs (216 to 693 atoms): 115 to 138 s each on 16 vCPUs (AMD EPYC).", "PBEsol relaxation of the defect in the dipole's cell, with a search for lower electronic states, in our DFT code, 4 runs (693 atoms): 166 to 199 s each on one H100.", "PBEsol single point of the host alone in the dipole's cell, on a finer mesh, in our DFT code (693 atoms): 131 s on one H100.", "PBEsol single point of the defect in the dipole's cell, on a finer mesh, in our DFT code (693 atoms): 151 s on one H100.", "r²SCAN single point of the defect in the dipole's cell, with a search for lower electronic states, in our DFT code (693 atoms): 259 s on one H100.", "r²SCAN single point of the host alone in the dipole's cell, with a search for lower electronic states, in our DFT code (693 atoms): 254 s on one H200.", "RPBE single point of the defect in the dipole's cell, with a search for lower electronic states, in our DFT code (693 atoms): 147 s on one H100.", "RPBE single point of the host alone in the dipole's cell, with a search for lower electronic states, in our DFT code (693 atoms): 140 s on one H200.", "PBEsol relaxation of the host alone in the perfect supercell, with a search for lower electronic states, in our DFT code (216 atoms): 1,036 s on 8 vCPUs (AMD EPYC).", "PBEsol relaxation of the defect in the perfect supercell, with a search for lower electronic states, in our DFT code (216 atoms): 24 s on one H100.", "PBEsol single point of the host alone in the perfect supercell, on a finer mesh, in our DFT code (216 atoms): 25 s on one H200.", "PBEsol single point of the defect in the perfect supercell, on a finer mesh, in our DFT code (216 atoms): 28 s on one H100.", "r²SCAN single point of the defect in the perfect supercell, with a search for lower electronic states, in our DFT code (216 atoms): 29 s on one H100.", "r²SCAN single point of the host alone in the perfect supercell, with a search for lower electronic states, in our DFT code (216 atoms): 1,299 s on 8 vCPUs (AMD EPYC).", "RPBE single point of the defect in the perfect supercell, with a search for lower electronic states, in our DFT code (216 atoms): 19 s on one H100.", "RPBE single point of the host alone in the perfect supercell, with a search for lower electronic states, in our DFT code (216 atoms): 767 s on 8 vCPUs (AMD EPYC)."]}